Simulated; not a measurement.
{"property": "segregation of a dopant, solute or vacancy to a planar fault", "host": "AlAs", "host_structure": "zinc-blende", "fault": "intrinsic stacking fault on (1 1 1)", "guest": "Sb on a site of As, neutral", "series": ["Guests on sites of As at the intrinsic stacking fault on (1 1 1) in zinc-blende AlAs"], "definition": "A segregation energy is that of the cell with the guest at a site, less that with it at the reference, 12.7 Å from the fault's middle. A negative one means that the fault binds the guest. The record is for this charge alone, which needn't be the stable one.", "method": "r²SCAN, with plane waves and PAW, in a fixed periodic cell of 192 sites, in which the faults lie 26 Å apart and the guest 13.9 Å from its images. The learned potential PET-MAD, which knows no charge, relaxed 20 starts, with the guest or its neighbours pushed off each site. r²SCAN relaxed every atom, from each ideal site, shaken and without symmetry. The plane waves faded out smoothly about a cutoff of 390 eV, with Gaussian smearing of 0.01 eV, and energies are taken to zero width. The k-mesh was 2×2×1, shifted off Γ. The DFT code's search for lower electronic states ran on each final structure, and included magnetic ones. HSE06 and PBEsol repeated the main sites as single points on r²SCAN's structures, at 300 and 300 eV. The structures were scaled by 0.999 for PBEsol, which brings the pure host to that functional's own volume. There is no spin–orbit coupling, and no vibration or temperature. Neighbours are listed out to 3.00 Å, or to 1.22 times the nearest one's distance if that is more.", "known_errors": "No segregation energy has been checked against a measurement. Wider or longer cells moved ten guests' energies by 0.003 eV (3%) on average, and at most by 0.019. A search with about three times the starts, and harder shakes, changed one of 32 cases drawn at random by over 0.01 eV: an interstitial H, by 0.08. None of those guests had a lone pair.", "segregation_energy_on_the_site_nearest_the_fault's_middle_eV": {"r2SCAN": -0.017, "HSE06": -0.014, "PBEsol": -0.015}, "agreement": "The methods agree on the sign. They span 0.003, or 20% of their mean size.", "sites": [{"height_ang": -0.41, "segregation_energy_eV": {"r2SCAN": -0.017, "HSE06": -0.014, "PBEsol": -0.015}, "r2SCAN": {"without_the_guest": {"stacking": "hexagonal", "neighbours_ang": "3 Al at 2.461, 1 Al at 2.467", "bader_charge_e": -2.11}, "neighbours_ang": "3 Al at 2.607, 1 Al at 2.613", "move_off_the_site_ang": 0.01, "bader_charge_e": -1.94, "gap_on_a_mesh_that_misses_the_band_edges_eV": 2.05}}, {"height_ang": 2.88, "segregation_energy_eV": {"r2SCAN": -0.011, "HSE06": -0.008, "PBEsol": -0.009}, "r2SCAN": {"without_the_guest": {"stacking": "hexagonal", "neighbours_ang": "3 Al at 2.459, 1 Al at 2.467", "bader_charge_e": -2.11}, "neighbours_ang": "3 Al at 2.604, 1 Al at 2.614", "move_off_the_site_ang": 0.0, "bader_charge_e": -1.94, "gap_on_a_mesh_that_misses_the_band_edges_eV": 2.06}}, {"height_ang": -3.7, "segregation_energy_eV": {"r2SCAN": -0.007}, "r2SCAN": {"without_the_guest": {"stacking": "cubic", "neighbours_ang": "4 Al at 2.461", "bader_charge_e": -2.11}, "neighbours_ang": "4 Al at 2.607", "move_off_the_site_ang": 0.01, "bader_charge_e": -1.94, "gap_on_a_mesh_that_misses_the_band_edges_eV": 2.06}}, {"height_ang": -10.26, "segregation_energy_eV": {"r2SCAN": 0.0}, "r2SCAN": {"without_the_guest": {"stacking": "cubic", "neighbours_ang": "4 Al at 2.459", "bader_charge_e": -2.11}, "neighbours_ang": "4 Al at 2.604", "move_off_the_site_ang": 0.0, "bader_charge_e": -1.94, "gap_on_a_mesh_that_misses_the_band_edges_eV": 2.09}}, {"height_ang": 12.71, "role": "the reference", "stands_at_eV": 0.0, "r2SCAN": {"without_the_guest": {"stacking": "cubic", "neighbours_ang": "4 Al at 2.459", "bader_charge_e": -2.11}, "neighbours_ang": "4 Al at 2.604", "move_off_the_site_ang": 0.0, "bader_charge_e": -1.94, "gap_on_a_mesh_that_misses_the_band_edges_eV": 2.1}}], "change_in_the_fault's_energy_for_each_percent_of_those_sites_mJ_per_m2": {"about": "It's an estimate for dilute guests spread at random, with no segregation. One part sums the energies on the 3 atomic planes of As nearest the fault, and is uncertain by about 0.2, from the reference alone. The other is from the fault's own stress, as each per cent changes the lattice by +0.086%, taken as alike along all axes.", "r2SCAN": 0.0, "its_parts": {"from_the_sites": -0.4, "from_the_lattice": 0.4}}, "relaxation_volume_at_the_reference_from_the_cell's_pressure_r2SCAN_ang3": 11.9, "clean_fault_r2SCAN": {"energy_mJ_per_m2": 27.0, "expansion_along_the_normal_ang": 0.024, "volume_for_each_site_ang3": 22.91}, "perfect_crystal_r2SCAN": {"space_group": "F-43m (216)", "unstrained_cell_to_which_the_indices_refer": {"a_ang": 5.679, "b_ang": 5.679, "c_ang": 5.679, "alpha": 90.0, "beta": 90.0, "gamma": 90.0}, "bulk_modulus_at_fixed_shape_and_sites_GPa": 76, "unstrained_gap_eV": 1.81}, "structures_r2SCAN": {"about": "The atoms are those nearest the guest, in Å from it, with z along the fault's normal.", "cell_ang": [[12.047, -6.955, 0.0], [0.0, 13.91, 0.0], [0.0, 0.0, 26.253]], "at_a_height_of_-0.41_ang": ["Sb 0.000 0.000 0.000", "Al 2.124 1.228 0.882", "Al -0.001 -2.454 0.882", "Al -2.125 1.227 0.882", "Al -0.001 0.001 -2.613", "As 4.056 0.002 0.006", "As 2.026 -3.513 0.006", "As 2.029 3.513 0.006", "As -2.028 -3.513 0.006", "As -4.057 0.003 0.006", "As -2.031 3.513 0.006", "As 2.029 1.173 -3.326", "As -0.001 -2.343 -3.326", "As -2.032 1.173 -3.326", "As 2.028 1.172 3.336", "As -0.001 -2.341 3.336", "As -2.029 1.172 3.336", "Al -0.001 0.001 4.103"], "at_the_reference": ["Sb 0.000 0.000 0.000", "Al -2.124 -1.227 0.871", "Al 0.001 2.454 0.871", "Al 2.125 -1.227 0.871", "Al 0.001 -0.001 -2.606", "As -4.055 0.000 0.000", "As -2.028 3.512 0.000", "As 2.029 3.512 0.000", "As 4.056 0.000 0.000", "As -2.027 -3.513 0.000", "As 2.028 -3.513 0.000", "As -2.030 1.172 -3.315", "As 2.031 1.172 -3.315", "As 0.001 -2.346 -3.315", "As 0.001 2.342 3.319", "As -2.028 -1.172 3.319", "As 2.029 -1.172 3.319"]}, "run_times": ["r²SCAN relaxation of the perfect crystal, in the DFT code (2 atoms): 7 s on 8 vCPUs (AMD EPYC).", "r²SCAN relaxation of a fault, with single points of it and of the perfect crystal, in the DFT code (16 atoms): 43 s on 16 vCPUs (AMD EPYC).", "a search of a guest's sites and forms on the learned potential PET-MAD (192 atoms): 67 s on 16 vCPUs (Intel Xeon).", "r²SCAN runs of the wide cell without a guest, in the DFT code, 2 runs (192 atoms): 53 to 117 s each on 16 vCPUs (AMD EPYC, AMD EPYC 9755).", "r²SCAN relaxation and single point of a guest at one site, in the DFT code, 5 runs (192 atoms): 313 to 653 s each on 16 vCPUs (AMD EPYC, Intel Xeon).", "HSE06 single points on r²SCAN's structures, in the DFT code (192 atoms): 2,476 s on 32 vCPUs (AMD EPYC 9755).", "PBEsol search for the perfect crystal's volume, in the DFT code (2 atoms): 4 s on 8 vCPUs (AMD EPYC).", "PBEsol single points on r²SCAN's structures, in the DFT code, 3 runs (192 atoms): 124 to 238 s each on 16 vCPUs (AMD EPYC, AMD EPYC 9755, Intel Xeon 6975P-C)."]}